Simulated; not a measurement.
{"formula": "V12WGe3", "space_group": "Pmmm", "property": "orbital make-up of the electronic states", "method": {"name": "r²SCAN, with Löwdin's projections of the states", "program": "our DFT code", "known_error": "In our tests on 61 crystals, our DFT code and VASP agreed within 0.05 eV on a centre and 1 point on a share nine times in ten, but another choice of orbitals often changes a share by 10 to 60% of itself, and typically moves a centre by 0.1 eV, or by 0.3 for an early metal's d and 0.7 for a metal's p."}, "notes": ["Our DFT code projects the states on free atoms' orbitals, made orthogonal by Löwdin's method, and our own script averages over energy, so counts and shares are approximate.", "A shell's centre is the mean energy of the middle 80% of its filled states, over all its element's atoms, and its marks are the means around their 10% and 90% points. Its count includes its share of the bonds, so a formally empty shell has one too.", "Energies are from the Fermi level, and states are counted down to −17 eV. A shell may have gaps between its marks, so its centre is a mean and needn't be a level. Weight in a distant band can pull a mark far out, and the centre too.", "Densities of states are of both spins, and are converged to about 5%, except beside narrow peaks and in dips. Those at the Fermi level are averaged over about 0.1 eV, so beside a steep edge they take in its tail.", "The rest of the states lies in shells that aren't named, such as most elements' outer s, or in no orbital, as between the atoms. Most metals' empty p shells aren't projected on, so their neighbours' counts and shares take in part of that weight.", "These states are calculated without spin–orbit coupling, which would split W 5d."], "values": {"filled_shells": {"V 3d": {"electrons_per_atom": 4.0, "centre_eV": -1.55, "lower_mark_eV": -3.7, "upper_mark_eV": -0.3}, "W 5d": {"electrons_per_atom": 5.1, "centre_eV": -2.43, "lower_mark_eV": -3.8, "upper_mark_eV": -0.8}, "Ge 4s": {"electrons_per_atom": 1.3, "centre_eV": -9.64, "lower_mark_eV": -10.3, "upper_mark_eV": -6.9}, "Ge 4p": {"electrons_per_atom": 3.3, "centre_eV": -3.65, "lower_mark_eV": -5.3, "upper_mark_eV": -1.6}}, "states_at_the_fermi_level_per_eV_per_atom": 0.99, "mean_states_per_eV_per_atom_in_ranges_from_the_fermi_level": {"−1.5 to 0 eV": 1.25, "−0.3 to 0 eV": 1.21, "0 to 0.3 eV": 0.7, "0 to 1.5 eV": 0.7}, "shares_at_the_fermi_level_percent": {"V 3d": 87, "Ge 4p": 2, "W 5d": 2, "the rest": 9}, "states_at_the_fermi_level_per_eV_per_atom_of_its_element": {"V 3d": 1.16, "W 5d": 0.25, "Ge 4s": 0.017, "Ge 4p": 0.11}}, "structure": {"cell": {"a": 4.747, "b": 4.777, "c": 9.505}, "sites": [["V", "2i", 0.2525, 0, 0], ["V", "2j", 0.2553, 0, 0.5], ["V", "2r", 0, 0.5, 0.1239], ["V", "2r", 0, 0.5, 0.3742], ["V", "4v", 0.5, 0.2538, 0.2514], ["W", "1f", 0.5, 0.5, 0], ["Ge", "1h", 0.5, 0.5, 0.5], ["Ge", "2q", 0, 0, 0.2515]], "relaxed_in": "r²SCAN", "starting_structure": "a guess, made by putting other elements into a known structure and scaling its cell"}, "ground_state": {"method": "r²SCAN", "program": "our DFT code", "energy_above_hull_meV_per_atom": 10, "magnetic_order": "none"}, "notes_on_the_results": {"notes": ["Within 1.5 eV of the Fermi level the density of states, per eV and atom and averaged over about 0.1 eV, is highest (1.32) at −1.00 eV. It stays above half of that from −2.12 to +0.13 eV, which reaches beyond those 1.5 eV. Within 1.5 eV of the Fermi level it is lowest (0.59) at +0.75 eV."]}, "run_times": {"this_property": ["Our DFT code, r²SCAN single point with density of states (16 atoms, 256 k-points, 1,372-point k-mesh for the density of states): 80 s on 16 vCPUs (Intel Xeon)."]}}